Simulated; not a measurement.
{"series": "Ni at the Σ3 (112)[1-10] symmetric tilt boundary of fcc metals", "what_changes": "the host", "about": "These values are gathered from the members' own records, and the series may have further members that aren't given here. A pair of members is compared in the methods that have both. The methods disagree on it if two put it in opposite orders, each by more than any stated margin, and it's otherwise too close to tell if one is within that margin. Signs are counted likewise. A percentage is null where the mean size is within the margin. Agreement between methods doesn't show that they're right.", "quantities": [{"quantity": "segregation energy, in eV: the guest's lowest form at the boundary less its lowest in the bulk, so negative where it's bound", "methods_and_checks": ["r²SCAN relaxations, from a learned potential's search, with the other methods as single points on those structures, scaled to their own lattices. They're at 0 K, with one guest in a small periodic cell. In our tests on 14 cases in metals, twice the area moved the lowest segregation energy by 0.04 eV on average (6% of the mean size, and at most 0.20 eV), and the change in the work of separation by 0.05 eV on average (5% of the mean size, and at most 0.39 eV). Harder searches on other potentials found a form over 0.05 eV lower, in the bulk or at the boundary, in none of 40 random cases, and on the faces in 1 of 40. This sort missed its lab check, of segregation energies in metals. Differences between guests' enthalpies in one metal were off by 0.43 eV, or 139% of their measured size. The median of three of our higher-energy boundaries stood for a polycrystal. Ours is the lowest site's energy at 0 K, while a measurement is made hot, and averages over many sites."], "members": [{"member": "Al", "note": "In our tests transition metals in aluminium still felt their images in cells of this size, so the values may be off by about 0.1 eV, which can be all of a weak binding.", "r²SCAN": -0.65, "PBEsol": -0.67, "RPBE": -0.56}, {"member": "Cu", "r²SCAN": -0.02, "PBEsol": -0.01, "RPBE": -0.02}, {"member": "Rh", "r²SCAN": -0.13, "PBEsol": -0.18, "RPBE": -0.14}], "agreement": {"margin": 0.05, "all methods": {"on_each_member's_sign": {"agree": 2, "disagree": 0, "too_close_to_tell": 1}, "on_each_pair's_order": {"agree": 3, "disagree": 0}}, "PBEsol against r²SCAN": {"on_each_member's_sign": {"agree": 2, "disagree": 0, "too_close_to_tell": 1}, "on_each_pair's_order": {"agree": 3, "disagree": 0}, "mean_difference": -0.02, "mean_absolute_difference_as_percent_of_the_mean_size": 10.0, "mean_absolute_difference_in_changes_between_members_as_percent_of_their_mean_size": 9.5}, "RPBE against r²SCAN": {"on_each_member's_sign": {"agree": 2, "disagree": 0, "too_close_to_tell": 1}, "on_each_pair's_order": {"agree": 3, "disagree": 0}, "mean_difference": 0.0267, "mean_absolute_difference_as_percent_of_the_mean_size": 12.5, "mean_absolute_difference_in_changes_between_members_as_percent_of_their_mean_size": 15.9}}}, {"quantity": "change in the ideal work of separation, in eV for each guest, when the boundary is parted into two free faces, with the guest in its lowest form on or just under either face", "methods_and_checks": ["r²SCAN relaxations, from a learned potential's search, with the other methods as single points on those structures, scaled to their own lattices. They're at 0 K, with one guest in a small periodic cell. In our tests on 14 cases in metals, twice the area moved the lowest segregation energy by 0.04 eV on average (6% of the mean size, and at most 0.20 eV), and the change in the work of separation by 0.05 eV on average (5% of the mean size, and at most 0.39 eV). Harder searches on other potentials found a form over 0.05 eV lower, in the bulk or at the boundary, in none of 40 random cases, and on the faces in 1 of 40. This sort passed its lab check, of the sign of a guest's effect on cohesion in metals. Most of those measurements are loose, and the size of the change is unchecked."], "members": [{"member": "Al", "note": "In our tests transition metals in aluminium still felt their images in cells of this size, so the values may be off by about 0.1 eV, which can be all of a weak binding.", "r²SCAN": 0.63, "PBEsol": 0.6, "RPBE": 0.5}, {"member": "Cu", "r²SCAN": 0.01, "PBEsol": 0.01, "RPBE": 0.01}, {"member": "Rh", "r²SCAN": -0.17, "PBEsol": -0.14, "RPBE": -0.11}], "agreement": {"margin": 0.05, "all methods": {"on_each_member's_sign": {"agree": 2, "disagree": 0, "too_close_to_tell": 1}, "on_each_pair's_order": {"agree": 3, "disagree": 0}}, "PBEsol against r²SCAN": {"on_each_member's_sign": {"agree": 2, "disagree": 0, "too_close_to_tell": 1}, "on_each_pair's_order": {"agree": 3, "disagree": 0}, "mean_difference": 0.0, "mean_absolute_difference_as_percent_of_the_mean_size": 7.4, "mean_absolute_difference_in_changes_between_members_as_percent_of_their_mean_size": 7.5}, "RPBE against r²SCAN": {"on_each_member's_sign": {"agree": 2, "disagree": 0, "too_close_to_tell": 1}, "on_each_pair's_order": {"agree": 3, "disagree": 0}, "mean_difference": -0.0233, "mean_absolute_difference_as_percent_of_the_mean_size": 23.5, "mean_absolute_difference_in_changes_between_members_as_percent_of_their_mean_size": 23.8}}}]}